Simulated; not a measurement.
{"series": "Pairs of a vacancy of B with a defect on a site of As in zinc-blende BAs, at the charge -2", "what_changes": "the partner", "about": "These values are gathered from the members' own records, and the series may have further members that aren't given here. A pair of members is compared in the methods that have both. The methods disagree on it if two put it in opposite orders, each by more than any stated margin, and it's otherwise too close to tell if one is within that margin. Signs are counted likewise. A percentage is null where the mean size is within the margin. Agreement between methods doesn't show that they're right.", "quantities": [{"quantity": "the relaxation volume with the Fermi level tied to the valence band's edge, in Å³", "methods_and_checks": ["Plane-wave PAW DFT, from supercells' stresses, with each method on its own lattice. Against measurements, and as a share of their mean size, HSE06 missed the volumes of 12 dopants in Si, Ge, GaAs and diamond by 20% on average, the pressure shifts of 16 levels in Si, Ge, GaAs and InP by 19%, and the traceless dipoles of 6 defects in Si and diamond by 26%, with every clear sign right. Most of those levels' shifts are largely the band's own. No other host was checked, and so no oxide or nitride."], "members": [{"member": "C on a site of As", "HSE06": -12.6, "DD-r²SCAN": -12.4, "r²SCAN": -12.6}, {"member": "Si on a site of As", "HSE06": -4.5, "DD-r²SCAN": -4.3, "r²SCAN": -4.3}], "agreement": {"margin": 0.7, "all methods": {"on_each_member's_sign": {"agree": 2, "disagree": 0}, "on_each_pair's_order": {"agree": 1, "disagree": 0}}, "DD-r²SCAN against HSE06": {"on_each_member's_sign": {"agree": 2, "disagree": 0}, "on_each_pair's_order": {"agree": 1, "disagree": 0}, "mean_difference": 0.2, "mean_absolute_difference_as_percent_of_the_mean_size": 2.3, "mean_absolute_difference_in_changes_between_members_as_percent_of_their_mean_size": 0.0}, "r²SCAN against HSE06": {"on_each_member's_sign": {"agree": 2, "disagree": 0}, "on_each_pair's_order": {"agree": 1, "disagree": 0}, "mean_difference": 0.1, "mean_absolute_difference_as_percent_of_the_mean_size": 1.2, "mean_absolute_difference_in_changes_between_members_as_percent_of_their_mean_size": 2.5}}}]}